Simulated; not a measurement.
{"formula": "ScZr3Mo8", "space_group": "R3m", "property": "plasma frequency and Fermi velocity", "method": {"name": "r²SCAN", "program": "The DFT code and BoltzTraP2 26.3.1", "known_error": "In our tests on 28 metals, its plasma frequencies missed the measured ones by 13% in the median and were mostly too high, most of all in the magnets Fe and FeSn, at 1.7 and 2.6 times the measured."}, "notes": ["BoltzTraP2 interpolated the bands from 663 irreducible k-points. The sums over the Fermi surface are at 300 K, without spin–orbit coupling. The plasma frequency is Drude's, unscreened. All electrons are taken to have one mean free path λ, which isn't calculated. Correlations that make electrons heavier are left out."], "structure": {"cell": {"a": 5.363, "c": 26.271}, "sites": [["Sc", "3a", 0, 0, 0], ["Zr", "3a", 0, 0, 0.125], ["Zr", "3a", 0, 0, 0.5002], ["Zr", "3a", 0, 0, 0.6252], ["Mo", "3a", 0, 0, 0.3126], ["Mo", "3a", 0, 0, 0.8126], ["Mo", "9b", 0.1667, 0.8333, 0.3958], ["Mo", "9b", 0.1665, 0.8335, 0.896]], "relaxed_in": "r²SCAN", "starting_structure": "a guess, made by putting other elements into another crystal's structure, and relaxing or resizing it with learned potentials"}, "values": {"plasma_frequency_eV": 4.75, "rms_fermi_velocity_1e5_m_per_s": 5.41, "resistivity_times_mean_free_path_1e-16_ohm_m2": 12.5, "lowest_plasma_frequency_eV": 4.3, "highest_plasma_frequency_eV": 4.96, "resistivity_times_mean_free_path_along_best_axis_1e-16_ohm_m2": 11.6, "resistivity_times_mean_free_path_along_worst_axis_1e-16_ohm_m2": 14.9}, "ground_state": {"method": "r²SCAN", "program": "dft", "energy_above_hull_meV_per_atom": 0, "magnetic_order": "none"}, "notes_on_the_results": {"notes": ["The plasma frequency is 4.96 eV in the ab plane and 4.30 along c, with a root mean square of 4.75. On their own k-mesh, these sums have 0.53 states per eV and atom at the Fermi level.", "The resistivity times λ is 11.6 × 10⁻¹⁶ Ω m² in the ab plane and 14.9 along c, with a harmonic mean of 12.5."]}, "run_times": {"this_property": ["r²SCAN single point with band energies (12 atoms, 242 k-points, bands at 48 k-points): 34 s on 4 vCPUs (AMD EPYC).", "r²SCAN single point with band energies, 6 runs (12 atoms, 242 k-points): from 15 s (bands at 98 k-points) to 54 s (bands at 663 k-points) on 16 vCPUs (AMD EPYC), summing to 3.8 min.", "BoltzTraP2, band interpolation and Boltzmann transport, 4 runs (12 atoms, 12 bands): from 6 s (98 irreducible k-points) to 10 s (663 irreducible k-points) on 4 vCPUs (AMD EPYC), summing to 32 s.", "Together these used 64 vCPU-minutes."]}}